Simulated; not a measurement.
{"material": "Pca2₁ ZrO₂(110) on P3₁21 Se(10-10)", "family": "junctions of semiconductors and insulators", "design": {"substrate": "Se", "film": "ZrO2 Pca2_1", "fit": 1}, "method": "One abrupt interface between two stoichiometric slabs in vacuum, at 0 K, with the film strained to the substrate. Indices are on the axes of each space group's standard setting. Each crystal was relaxed beforehand in r²SCAN+rVV10 in VASP. The learned potential PET-MAD ranked its faces and endings, and with D3 chose the arrangement, and but for magnetic metals and some other magnets set the film's thinning and inner displacements and each slab's far face, which DFT holds as they are. r²SCAN+rVV10 in our DFT code (PAW, 480 eV, dipole correction) relaxed up to 6 Å on each side of the interface, and the same atoms of each slab alone, for up to three pairs of endings. The values are those of the pair with the highest work of separation less the cost of its two cuts, which is the potential's less what the bare slabs gain in DFT. Band edges are those of the unstrained bulk crystals in HSE06, plus any spin–orbit shift from r²SCAN in VASP, lined up by the atoms' potentials in each slab's middle, and followed to the interface along any field there.", "check_against_measurements": {"summary": "The valence offsets were compared with published measurements on 103 pairs, whatever face was measured, and the conduction offsets on 40, many of them derived from measured gaps. They were 0.91 and 0.93 eV off (root mean square). Half of the valence offsets were within 0.38 eV, but 19 missed by over 1 eV, and the worst by 3.9 eV. Sorted afterwards, those with a face that is said to be made neutral by a partly filled plane, or with a warning of a field, did no better than predicting no change, and those with a gap of over 6 eV were about 1.2 eV off. The work and the dipole are unchecked. About a fifth of the library was added after this comparison: most of its magnets, ordered alloys and semimetals, every crystal of over 24 atoms, and those with Pr, Nd or a noble gas.", "properties": {"valence offset": {"bar": "missed, with a mean error in a change of 0.92 eV, against a bar of 0.35 and 1.76 for predicting no change", "least_change_taken_as_resolved": "0.95 eV"}, "conduction offset": {"bar": "missed, with a mean error in a change of 0.70 eV, against a bar of 0.35 and 1.42 for predicting no change", "least_change_taken_as_resolved": "0.95 eV"}}}, "warnings": ["Nothing tests how far the two crystals would react in time, or whether this interface could be grown. Other faces, endings or oxygen contents can give very different values."], "substrate": {"formula": "Se", "space_group": "P3_121", "lattice_lengths_A": [4.312, 4.312, 5.031], "face": "(10-10)", "cells_in_the_ending": 1, "outer_planes_before_relaxing": "Se, Se at 0.9 Å, Se at 1.7 Å", "hse06_gap_eV": 1.57, "r2scan_rvv10_gap_without_spin_orbit_coupling_eV": 1.09, "spin_orbit_coupling_included": true, "bare_ionisation_energy_eV": 5.42, "bare_electron_affinity_eV": 3.85}, "film": {"formula": "ZrO2", "space_group": "Pca2_1", "lattice_lengths_A": [5.272, 5.064, 5.085], "face": "(110)", "cells_in_the_ending": 1, "outer_planes_before_relaxing": "ZrO₃, Zr at 0.4 Å, O at 0.9 Å, O at 1.3 Å", "on_the_relaxed_bare_face": "each element's outermost atom lies at a depth of 0.0 Å for O and 0.4 Å for Zr", "note": "The lattice lengths are the unstrained crystal's, and the bare levels the strained film's.", "hse06_gap_eV": 5.5, "r2scan_rvv10_gap_without_spin_orbit_coupling_eV": 4.39, "spin_orbit_coupling_included": true, "bare_ionisation_energy_eV": 6.91, "bare_electron_affinity_eV": 1.41}, "fit": "3 cells of ZrO₂(110) on 5 of Se(10-10), with [001] along [0001], in 108.5 Å² and 270 atoms; the film is strained by −1.1% and −1.7% in the plane and +1.2% along its normal", "values": {"valence_offset_eV": -1.96, "conduction_offset_eV": 1.97, "work_of_separation_J_per_m2": 0.55, "shortest_distance_across_A": 2.29, "interface_dipole_eV": -0.47, "alignment": "straddling (type I), with the lower conduction edge in Se and the higher valence edge in Se"}, "standard_errors": {}, "definitions": {"valence_offset_eV": "The film's valence edge less the substrate's.", "conduction_offset_eV": "The film's conduction edge less the substrate's.", "work_of_separation_J_per_m2": "The energy to part the interface into two relaxed slabs, with the film still strained.", "shortest_distance_across_A": "The shortest distance between an atom of the substrate and one of the film.", "interface_dipole_eV": "How far joining raises the film's levels against the substrate's, from where a common vacuum level puts them."}, "search": ["the learned potential PET-MAD, with D3's dispersion, relaxed 64 placings of 2 pairs of endings, and has a work of separation of 0.61 J/m² for this one", "Se ends, before relaxing and in one cell of its face, in Se, Se at 0.9 Å, Se at 1.7 Å", "ZrO₂ ends, before relaxing and in one cell of its face, in ZrO₃, Zr at 0.4 Å, O at 0.9 Å, O at 1.3 Å"], "other_endings": ["in the same DFT with ZrO₂ ending in O, Zr₂O at 0.6 Å, O₂ at 0.9 Å, ZrO₃ at 2.4 Å, which ranks 0.03 J/m² behind: valence offset −1.81 eV, conduction offset +2.12 eV, dipole −0.18 eV and work of separation 0.56 J/m², with a bare ionisation energy of 7.06 eV for ZrO₂ and O–Se nearest across (its joined cell's furthest atom, of Se, moved 2.02 Å; less sure, for a rearranged joined cell)"], "bonding": "shortest distance across 2.29 Å (O–Se, the film's atom first); contacts within 1.17 times their covalent radii and 0.7 Å of both atoms' shortest: Zr–Se 4.6 per nm² at 3.01–3.42 Å", "structure": {"cell_A": [[0.0, 5.031, 0.0], [-21.56, 0.0, 0.0], [0.0, 0.0, 53.76]], "symbols": "Se Se Se Se Se Se Se Se Se Se Se Se Se Se Se Se Se Se Se Se Se Se Se Se Se Se Se Se Se Se Se Se Se Se Se Se Se Se Se Se Se Se Se Se Se Se Se Se Se Se Se Se Se Se Se Se Se Se Se Se Se Se Se Se Se Se Se Se Se Se Se Se Se Se Se Se Se Se Se Se Se Se Se Se Se Se Se Se Se Se O O O Zr Zr O O Zr Zr O O O O O O Zr Zr O O Zr Zr O O O O O O Zr Zr O O Zr Zr O O O O O O Zr Zr O O Zr Zr O O O O O O Zr Zr O O Zr Zr O O O O O O Zr Zr O O Zr Zr O O O O O O Zr Zr O O Zr Zr O O O O O O Zr Zr O O Zr Zr O O O O O O Zr Zr O O Zr Zr O O O O O O Zr Zr O O Zr Zr O O O O O O Zr Zr O O Zr Zr O O O O O O Zr Zr O O Zr Zr O O O O O O Zr Zr O O Zr Zr O O O O O O Zr Zr O O Zr Zr O O O O O O Zr Zr O O Zr Zr O O O", "substrate_atoms": 90, "positions_from_the_learned_potential_A": [[-14.65, 4.93, 7.01], [-16.06, 1.6, 7.78], [-14.63, 3.26, 8.7], [-16.79, 5.02, 10.88], [-13.92, 1.68, 11.73], [-16.76, 3.35, 12.58], [-14.6, 0.0, 14.61], [-16.07, 1.68, 15.46], [-14.6, 3.35, 16.31], [-16.76, 0.0, 18.35], [-13.92, 1.68, 19.2], [-16.76, 3.35, 20.05], [-14.6, 0.0, 22.08], [-16.06, 1.71, 22.86], [-14.69, 3.39, 23.8], [-17.23, 0.13, 25.69], [-14.4, 1.49, 27.01], [-17.06, 3.57, 27.39], [-10.33, 4.93, 7.01], [-11.75, 1.6, 7.78], [-10.32, 3.26, 8.7], [-12.48, 5.02, 10.88], [-9.61, 1.68, 11.73], [-12.44, 3.35, 12.58], [-10.29, 0.0, 14.61], [-11.76, 1.68, 15.46], [-10.29, 3.35, 16.31], [-12.44, 0.0, 18.35], [-9.61, 1.68, 19.2], [-12.44, 3.35, 20.05], [-10.29, 0.0, 22.08], [-11.69, 1.67, 23.06], [-10.26, 3.38, 23.81], [-12.71, 4.89, 26.55], [-8.79, 2.16, 27.26], [-13.23, 3.31, 28.23], [-6.02, 4.93, 7.01], [-7.44, 1.6, 7.78], [-6.0, 3.26, 8.7], [-8.17, 5.02, 10.88], [-5.29, 1.68, 11.73], [-8.13, 3.35, 12.58], [-5.98, 0.0, 14.61], [-7.45, 1.68, 15.46], [-5.98, 3.35, 16.31], [-8.13, 0.0, 18.35], [-5.29, 1.68, 19.2], [-8.13, 3.35, 20.05], [-5.98, 0.0, 22.08], [-7.45, 1.7, 22.89], [-6.02, 3.38, 23.79], [-7.72, 0.46, 25.96], [-4.77, 1.91, 27.03], [-7.24, 3.95, 27.72], [-1.71, 4.93, 7.01], [-3.13, 1.6, 7.78], [-1.69, 3.26, 8.7], [-3.86, 5.02, 10.88], [-0.98, 1.68, 11.73], [-3.82, 3.35, 12.58], [-1.66, 0.0, 14.61], [-3.14, 1.68, 15.46], [-1.66, 3.35, 16.31], [-3.82, 0.0, 18.35], [-0.98, 1.68, 19.2], [-3.82, 3.35, 20.05], [-1.66, 0.0, 22.08], [-3.14, 1.69, 22.85], [-1.72, 3.36, 23.77], [-3.64, 0.16, 25.79], [-0.9, 1.7, 27.04], [-3.26, 3.65, 27.53], [-18.96, 4.93, 7.01], [-20.38, 1.6, 7.78], [-18.94, 3.26, 8.7], [-21.1, 5.02, 10.88], [-18.23, 1.68, 11.73], [-21.07, 3.35, 12.58], [-18.91, 0.0, 14.61], [-20.39, 1.68, 15.46], [-18.91, 3.35, 16.31], [-21.07, 0.0, 18.35], [-18.23, 1.68, 19.2], [-21.07, 3.35, 20.05], [-18.91, 0.0, 22.08], [-20.41, 1.65, 22.92], [-19.0, 3.36, 23.78], [-21.07, 4.98, 26.16], [-18.56, 1.81, 26.84], [-21.04, 3.45, 27.97], [-19.26, 5.03, 46.75], [-16.38, 2.2, 46.7], [-19.17, 2.58, 46.56], [-20.83, 3.85, 46.31], [-17.51, 3.77, 46.27], [-1.16, 4.7, 46.21], [-21.23, 2.07, 45.34], [-19.3, 1.32, 44.93], [-1.5, 1.33, 44.91], [-17.63, 0.04, 44.61], [-20.43, 4.56, 44.52], [-17.56, 2.59, 44.5], [-1.14, 0.04, 43.1], [-19.87, 1.99, 43.05], [-1.05, 2.55, 42.95], [-17.2, 3.84, 42.8], [-20.95, 3.8, 42.66], [-19.01, 4.52, 42.17], [-17.53, 1.99, 41.74], [-1.23, 1.31, 41.2], [-19.31, 1.3, 41.07], [-21.12, 0.04, 40.95], [-16.64, 4.5, 40.86], [-21.0, 2.56, 40.83], [-18.98, 0.04, 39.39], [-16.16, 1.98, 39.36], [-18.86, 2.55, 39.27], [-20.67, 3.82, 39.15], [-17.19, 3.83, 39.02], [-0.89, 4.51, 38.48], [-20.98, 1.99, 38.05], [-19.05, 1.31, 37.5], [-1.2, 1.3, 37.37], [-17.38, 0.04, 37.25], [-20.09, 4.5, 37.17], [-17.26, 2.56, 37.14], [-0.87, 0.04, 35.69], [-19.61, 1.98, 35.66], [-0.75, 2.55, 35.58], [-16.93, 3.82, 35.45], [-20.64, 3.83, 35.32], [-18.71, 4.51, 34.78], [-17.24, 2.0, 34.35], [-0.93, 1.29, 33.84], [-19.04, 1.31, 33.7], [-20.83, 0.03, 33.56], [-16.36, 4.5, 33.48], [-20.72, 2.55, 33.42], [-18.69, 0.06, 32.01], [-1.42, 2.02, 31.97], [-18.6, 2.53, 31.89], [-20.37, 3.82, 31.65], [-16.93, 3.8, 31.6], [-0.62, 4.55, 31.13], [-20.7, 2.11, 30.37], [-18.71, 1.23, 30.19], [-1.05, 1.28, 30.13], [-17.06, 0.04, 30.0], [-19.78, 4.63, 29.8], [-16.95, 2.49, 29.79], [-4.89, 5.03, 46.75], [-2.01, 2.2, 46.7], [-4.79, 2.58, 46.56], [-6.46, 3.85, 46.31], [-3.14, 3.77, 46.27], [-8.35, 4.7, 46.21], [-6.86, 2.07, 45.34], [-4.92, 1.32, 44.93], [-8.68, 1.33, 44.91], [-3.25, 0.04, 44.61], [-6.06, 4.56, 44.52], [-3.19, 2.59, 44.5], [-8.32, 0.04, 43.1], [-5.5, 1.99, 43.05], [-8.23, 2.55, 42.95], [-2.82, 3.84, 42.8], [-6.58, 3.8, 42.66], [-4.63, 4.52, 42.17], [-3.16, 1.99, 41.74], [-8.41, 1.31, 41.2], [-4.93, 1.3, 41.07], [-6.75, 0.04, 40.95], [-2.26, 4.5, 40.86], [-6.63, 2.56, 40.83], [-4.61, 0.04, 39.39], [-1.78, 1.98, 39.36], [-4.49, 2.55, 39.27], [-6.3, 3.82, 39.15], [-2.82, 3.83, 39.02], [-8.08, 4.51, 38.48], [-6.61, 1.99, 38.05], [-4.68, 1.31, 37.5], [-8.38, 1.3, 37.37], [-3.01, 0.04, 37.25], [-5.71, 4.5, 37.17], [-2.89, 2.56, 37.14], [-8.06, 0.04, 35.69], [-5.23, 1.98, 35.66], [-7.93, 2.55, 35.58], [-2.56, 3.82, 35.45], [-6.27, 3.83, 35.32], [-4.34, 4.51, 34.78], [-2.86, 2.01, 34.33], [-8.1, 1.3, 33.84], [-4.67, 1.31, 33.7], [-6.46, 0.03, 33.57], [-1.98, 4.51, 33.47], [-6.35, 2.55, 33.42], [-4.33, 0.06, 32.02], [-8.61, 2.05, 31.98], [-4.26, 2.53, 31.89], [-6.02, 3.83, 31.63], [-2.58, 3.8, 31.6], [-7.82, 4.61, 31.16], [-6.36, 2.14, 30.32], [-4.4, 1.24, 30.2], [-8.26, 1.32, 30.13], [-2.72, 0.04, 30.0], [-5.46, 4.64, 29.83], [-2.64, 2.5, 29.8], [-12.07, 5.03, 46.75], [-9.2, 2.2, 46.7], [-11.98, 2.58, 46.56], [-13.64, 3.85, 46.31], [-10.33, 3.77, 46.27], [-15.53, 4.7, 46.21], [-14.05, 2.07, 45.34], [-12.11, 1.32, 44.93], [-15.87, 1.33, 44.91], [-10.44, 0.04, 44.61], [-13.25, 4.56, 44.52], [-10.37, 2.59, 44.5], [-15.51, 0.04, 43.1], [-12.69, 1.99, 43.05], [-15.42, 2.55, 42.95], [-10.01, 3.84, 42.8], [-13.77, 3.8, 42.66], [-11.82, 4.52, 42.17], [-10.34, 1.99, 41.74], [-15.6, 1.31, 41.2], [-12.12, 1.3, 41.07], [-13.94, 0.04, 40.95], [-9.45, 4.5, 40.86], [-13.81, 2.56, 40.83], [-11.79, 0.04, 39.39], [-8.97, 1.98, 39.36], [-11.67, 2.55, 39.27], [-13.48, 3.82, 39.15], [-10.01, 3.83, 39.02], [-15.26, 4.51, 38.48], [-13.79, 1.99, 38.05], [-11.86, 1.31, 37.5], [-15.57, 1.3, 37.37], [-10.2, 0.04, 37.25], [-12.9, 4.5, 37.17], [-10.07, 2.56, 37.14], [-15.24, 0.04, 35.69], [-12.42, 1.98, 35.66], [-15.12, 2.55, 35.58], [-9.75, 3.82, 35.45], [-13.46, 3.83, 35.32], [-11.52, 4.51, 34.78], [-10.04, 2.0, 34.36], [-15.31, 1.3, 33.85], [-11.84, 1.34, 33.73], [-13.64, 0.04, 33.58], [-9.18, 4.52, 33.49], [-13.55, 2.57, 33.45], [-11.5, 0.11, 32.04], [-15.81, 2.0, 31.99], [-11.42, 2.59, 31.97], [-13.19, 3.87, 31.76], [-9.75, 3.86, 31.6], [-14.98, 4.56, 31.17], [-13.52, 2.14, 30.53], [-11.54, 1.33, 30.26], [-15.37, 1.27, 30.14], [-9.93, 0.1, 29.98], [-12.64, 4.71, 29.87], [-9.87, 2.57, 29.85]], "relaxed_positions_A": [[-14.65, 4.93, 7.01], [-16.06, 1.6, 7.78], [-14.63, 3.26, 8.7], [-16.79, 5.02, 10.88], [-13.92, 1.68, 11.73], [-16.76, 3.35, 12.58], [-14.6, 0.0, 14.61], [-16.07, 1.68, 15.46], [-14.6, 3.35, 16.31], [-16.76, 0.0, 18.35], [-13.92, 1.68, 19.2], [-16.76, 3.35, 20.05], [-14.6, 0.0, 22.08], [-16.08, 1.7, 22.86], [-14.69, 3.38, 23.81], [-17.2, 0.11, 25.66], [-14.4, 1.5, 26.98], [-17.05, 3.55, 27.38], [-10.33, 4.93, 7.01], [-11.75, 1.6, 7.78], [-10.32, 3.26, 8.7], [-12.48, 5.02, 10.88], [-9.61, 1.68, 11.73], [-12.44, 3.35, 12.58], [-10.29, 0.0, 14.61], [-11.76, 1.68, 15.46], [-10.29, 3.35, 16.31], [-12.44, 0.0, 18.35], [-9.61, 1.68, 19.2], [-12.44, 3.35, 20.05], [-10.29, 0.0, 22.08], [-11.72, 1.68, 23.02], [-10.26, 3.38, 23.8], [-12.71, 4.9, 26.47], [-8.77, 2.13, 27.27], [-13.23, 3.32, 28.15], [-6.02, 4.93, 7.01], [-7.44, 1.6, 7.78], [-6.0, 3.26, 8.7], [-8.17, 5.02, 10.88], [-5.29, 1.68, 11.73], [-8.13, 3.35, 12.58], [-5.98, 0.0, 14.61], [-7.45, 1.68, 15.46], [-5.98, 3.35, 16.31], [-8.13, 0.0, 18.35], [-5.29, 1.68, 19.2], [-8.13, 3.35, 20.05], [-5.98, 0.0, 22.08], [-7.46, 1.7, 22.88], [-6.01, 3.37, 23.8], [-7.66, 0.43, 25.98], [-4.78, 1.89, 27.03], [-7.22, 3.9, 27.72], [-1.71, 4.93, 7.01], [-3.13, 1.6, 7.78], [-1.69, 3.26, 8.7], [-3.86, 5.02, 10.88], [-0.98, 1.68, 11.73], [-3.82, 3.35, 12.58], [-1.66, 0.0, 14.61], [-3.14, 1.68, 15.46], [-1.66, 3.35, 16.31], [-3.82, 0.0, 18.35], [-0.98, 1.68, 19.2], [-3.82, 3.35, 20.05], [-1.66, 0.0, 22.08], [-3.15, 1.7, 22.84], [-1.72, 3.36, 23.79], [-3.62, 0.16, 25.77], [-0.87, 1.68, 27.05], [-3.27, 3.64, 27.51], [-18.96, 4.93, 7.01], [-20.38, 1.6, 7.78], [-18.94, 3.26, 8.7], [-21.1, 5.02, 10.88], [-18.23, 1.68, 11.73], [-21.07, 3.35, 12.58], [-18.91, 0.0, 14.61], [-20.39, 1.68, 15.46], [-18.91, 3.35, 16.31], [-21.07, 0.0, 18.35], [-18.23, 1.68, 19.2], [-21.07, 3.35, 20.05], [-18.91, 0.0, 22.08], [-20.42, 1.65, 22.9], [-19.0, 3.36, 23.79], [-21.02, 4.98, 26.16], [-18.55, 1.79, 26.81], [-21.0, 3.46, 27.98], [-19.26, 5.03, 46.75], [-16.39, 2.2, 46.7], [-19.17, 2.58, 46.55], [-20.83, 3.85, 46.31], [-17.52, 3.77, 46.26], [-1.16, 4.7, 46.21], [-21.24, 2.07, 45.34], [-19.3, 1.32, 44.93], [-1.5, 1.33, 44.91], [-17.63, 0.04, 44.6], [-20.44, 4.56, 44.51], [-17.57, 2.59, 44.5], [-1.14, 0.04, 43.1], [-19.88, 1.99, 43.04], [-1.05, 2.55, 42.94], [-17.2, 3.84, 42.8], [-20.96, 3.8, 42.65], [-19.01, 4.52, 42.17], [-17.53, 1.99, 41.74], [-1.23, 1.31, 41.2], [-19.31, 1.3, 41.07], [-21.13, 0.04, 40.94], [-16.64, 4.5, 40.86], [-21.0, 2.56, 40.83], [-18.98, 0.04, 39.38], [-16.16, 1.98, 39.35], [-18.86, 2.55, 39.27], [-20.67, 3.82, 39.14], [-17.2, 3.83, 39.01], [-0.89, 4.51, 38.47], [-20.98, 1.99, 38.04], [-19.05, 1.31, 37.5], [-1.2, 1.3, 37.37], [-17.39, 0.04, 37.25], [-20.09, 4.5, 37.16], [-17.27, 2.56, 37.13], [-0.87, 0.04, 35.68], [-19.61, 1.98, 35.65], [-0.75, 2.55, 35.57], [-16.94, 3.82, 35.45], [-20.65, 3.83, 35.32], [-18.72, 4.51, 34.77], [-17.25, 2.0, 34.34], [-0.93, 1.29, 33.83], [-19.04, 1.3, 33.69], [-20.84, 0.03, 33.56], [-16.37, 4.5, 33.47], [-20.72, 2.56, 33.41], [-18.7, 0.05, 32.0], [-1.41, 2.02, 31.96], [-18.6, 2.52, 31.87], [-20.38, 3.81, 31.65], [-16.93, 3.79, 31.59], [-0.62, 4.56, 31.12], [-20.7, 2.12, 30.35], [-18.71, 1.23, 30.18], [-1.05, 1.28, 30.11], [-17.06, 0.03, 29.99], [-19.8, 4.64, 29.79], [-16.95, 2.48, 29.78], [-4.89, 5.03, 46.75], [-2.01, 2.2, 46.7], [-4.8, 2.58, 46.55], [-6.46, 3.85, 46.31], [-3.14, 3.77, 46.26], [-8.35, 4.7, 46.21], [-6.87, 2.07, 45.34], [-4.93, 1.32, 44.93], [-8.69, 1.33, 44.91], [-3.26, 0.04, 44.6], [-6.06, 4.56, 44.51], [-3.19, 2.59, 44.5], [-8.33, 0.04, 43.1], [-5.5, 1.99, 43.04], [-8.24, 2.55, 42.94], [-2.83, 3.84, 42.8], [-6.59, 3.8, 42.65], [-4.64, 4.52, 42.17], [-3.16, 1.99, 41.74], [-8.42, 1.31, 41.2], [-4.94, 1.3, 41.07], [-6.75, 0.04, 40.94], [-2.27, 4.5, 40.86], [-6.63, 2.56, 40.83], [-4.61, 0.04, 39.38], [-1.79, 1.98, 39.35], [-4.49, 2.55, 39.27], [-6.3, 3.82, 39.14], [-2.82, 3.83, 39.01], [-8.08, 4.51, 38.47], [-6.61, 1.99, 38.04], [-4.68, 1.31, 37.5], [-8.39, 1.3, 37.37], [-3.02, 0.04, 37.25], [-5.72, 4.5, 37.16], [-2.89, 2.56, 37.13], [-8.06, 0.04, 35.68], [-5.24, 1.98, 35.65], [-7.94, 2.55, 35.57], [-2.56, 3.82, 35.45], [-6.27, 3.83, 35.32], [-4.34, 4.51, 34.77], [-2.87, 2.0, 34.33], [-8.11, 1.3, 33.83], [-4.67, 1.31, 33.69], [-6.46, 0.03, 33.57], [-1.99, 4.51, 33.46], [-6.35, 2.56, 33.42], [-4.34, 0.05, 32.0], [-8.61, 2.05, 31.98], [-4.26, 2.53, 31.88], [-6.02, 3.83, 31.63], [-2.58, 3.8, 31.59], [-7.83, 4.61, 31.15], [-6.36, 2.16, 30.31], [-4.41, 1.24, 30.18], [-8.25, 1.31, 30.12], [-2.73, 0.05, 29.98], [-5.49, 4.66, 29.81], [-2.64, 2.5, 29.78], [-12.08, 5.03, 46.75], [-9.2, 2.2, 46.7], [-11.99, 2.58, 46.55], [-13.65, 3.85, 46.31], [-10.33, 3.77, 46.26], [-15.54, 4.7, 46.21], [-14.05, 2.07, 45.34], [-12.11, 1.32, 44.93], [-15.87, 1.33, 44.91], [-10.44, 0.04, 44.6], [-13.25, 4.56, 44.51], [-10.38, 2.59, 44.5], [-15.51, 0.04, 43.1], [-12.69, 1.99, 43.04], [-15.42, 2.55, 42.94], [-10.01, 3.84, 42.8], [-13.77, 3.8, 42.65], [-11.82, 4.52, 42.17], [-10.35, 1.99, 41.74], [-15.6, 1.31, 41.2], [-12.13, 1.3, 41.07], [-13.94, 0.04, 40.94], [-9.45, 4.5, 40.86], [-13.82, 2.56, 40.83], [-11.8, 0.04, 39.38], [-8.97, 1.98, 39.35], [-11.68, 2.55, 39.27], [-13.49, 3.82, 39.14], [-10.01, 3.83, 39.01], [-15.27, 4.51, 38.47], [-13.8, 1.99, 38.04], [-11.87, 1.31, 37.5], [-15.57, 1.3, 37.37], [-10.2, 0.04, 37.25], [-12.9, 4.5, 37.16], [-10.08, 2.56, 37.13], [-15.25, 0.04, 35.68], [-12.42, 1.98, 35.65], [-15.12, 2.55, 35.57], [-9.75, 3.82, 35.45], [-13.46, 3.83, 35.32], [-11.53, 4.51, 34.77], [-10.05, 1.99, 34.36], [-15.31, 1.3, 33.84], [-11.84, 1.33, 33.73], [-13.65, 0.04, 33.57], [-9.18, 4.51, 33.48], [-13.55, 2.57, 33.44], [-11.5, 0.1, 32.04], [-15.8, 2.0, 31.97], [-11.42, 2.59, 31.97], [-13.19, 3.87, 31.74], [-9.75, 3.85, 31.59], [-14.99, 4.56, 31.16], [-13.52, 2.16, 30.49], [-11.55, 1.32, 30.27], [-15.36, 1.26, 30.12], [-9.93, 0.09, 29.97], [-12.66, 4.71, 29.87], [-9.88, 2.56, 29.84]], "largest_force_eV_per_A": 0.04}, "run_times": ["structure search with the learned potential PET-MAD and D3 (270 atoms): 812 s on 16 vCPUs (AMD EPYC).", "r²SCAN+rVV10 potentials and edges of a bulk crystal in our DFT code, 2 runs (3 to 12 atoms): 8 to 14 s each on 16 vCPUs (Intel Xeon).", "HSE06 band edges of a bulk crystal in our DFT code, 2 runs (3 to 12 atoms): 8 to 12 s each on 16 vCPUs (AMD EPYC).", "r²SCAN+rVV10 relaxation of a slab in our DFT code, 2 runs (270 atoms): 786 to 948 s each on 60 vCPUs (Intel Xeon).", "r²SCAN+rVV10 single point of a slab in our DFT code, 2 runs (270 atoms): 571 to 653 s each on 60 vCPUs (Intel Xeon).", "r²SCAN+rVV10 relaxation of a slab in our DFT code, 3 runs (90 to 180 atoms): 227 to 568 s each on 16 vCPUs (AMD EPYC, Intel Xeon).", "r²SCAN+rVV10 single point of a slab in our DFT code, 3 runs (90 to 180 atoms): 66 to 128 s each on 16 vCPUs (AMD EPYC)."]}